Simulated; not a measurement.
{"formula": "NaBa3SbS6", "space_group": "R-3c", "property": "orbital make-up of the electronic states", "method": {"name": "r²SCAN+rVV10, with Löwdin's projections of the states", "program": "our DFT code", "known_error": "In our tests on 61 crystals, our DFT code and VASP agreed within 0.05 eV on a centre and 1 point on a share nine times in ten, but another choice of orbitals often changes a share by 10 to 60% of itself, and typically moves a centre by 0.1 eV, or by 0.3 for an early metal's d and 0.7 for a metal's p."}, "notes": ["Our DFT code projects the states on free atoms' orbitals, made orthogonal by Löwdin's method, and our own script averages over energy, so counts and shares are approximate.", "A shell's centre is the mean energy of the middle 80% of its filled states, over all its element's atoms, and its marks are the means around their 10% and 90% points. Its count includes its share of the bonds, so a formally empty shell has one too.", "Energies are from the valence-band top, and states are counted down to −17 eV. A shell may have gaps between its marks, so its centre is a mean and needn't be a level. Weight in a distant band can pull a mark far out, and the centre too.", "The shares of the highest filled and the lowest empty state are means over any states that are degenerate with them. Those within 0.3 eV can differ, since a flatter band nearby can outweigh that state.", "The rest of the states lies in shells that aren't named, such as most elements' outer s, or in no orbital, as between the atoms. Most metals' empty p shells aren't projected on, so their neighbours' counts and shares take in part of that weight.", "The empty d shell of Ba is projected on for the shares, and not for the counts.", "The d shell of Ba is wide enough to take in part of the neighbours' states, so its weight in the filled states can be too high.", "These states are calculated without spin–orbit coupling, which would split Ba 5p and Sb 5p.", "The remaining notes are on the crystal's structure and ground state.", "Without spin–orbit coupling, a narrow gap in r²SCAN+rVV10 of a compound of Sb, Te, Hg or Tl can be too wide as well as too narrow."], "values": {"filled_shells": {"Ba 5p": {"electrons_per_atom": 6.0, "centre_eV": -11.84, "lower_mark_eV": -12.7, "upper_mark_eV": -10.9}, "Sb 5s": {"electrons_per_atom": 1.4, "centre_eV": -10.02, "lower_mark_eV": -13.8, "upper_mark_eV": -7.6}, "Sb 5p": {"electrons_per_atom": 2.5, "centre_eV": null, "lower_mark_eV": null, "upper_mark_eV": -3.6}, "S 3p": {"electrons_per_atom": 5.1, "centre_eV": -1.47, "lower_mark_eV": -4.0, "upper_mark_eV": -0.3}}, "shares_within_0.3_eV_of_the_valence_band_top_percent": {"S 3p": 93, "Ba 5d": 4, "the rest": 2}, "shares_within_0.3_eV_of_the_conduction_band_bottom_percent": {"S 3p": 47, "Sb 5s": 28, "Ba 5d": 16, "the rest": 9}, "shares_of_the_highest_filled_state_percent": {"S 3p": 95, "Ba 5d": 2, "the rest": 2}, "shares_of_the_lowest_empty_state_percent": {"S 3p": 41, "Sb 5s": 28, "Ba 5d": 17, "the rest": 13}}, "structure": {"cell": {"a": 11.959, "c": 14.221}, "sites": [["Na", "6a", 0, 0, 0.25], ["Ba", "18e", 0.3744, 0, 0.25], ["Sb", "6b", 0, 0, 0], ["S", "36f", 0.0279, 0.1831, 0.3952]], "relaxed_in": "r²SCAN+rVV10", "starting_structure": "a guess, made by putting other elements into another crystal's structure, and relaxing or resizing it with learned potentials"}, "ground_state": {"method": "r²SCAN+rVV10", "program": "our DFT code", "energy_above_hull_meV_per_atom": 0, "magnetic_order": "none"}, "notes_on_the_results": {"notes": ["Part of Sb 5p lies far down, among the s bands, which pull its lower mark down to −12.5 eV, and can pull its centre too, which comes out at −6.02 eV, so neither is given as a value.", "The highest energy at which Ba 5p holds most of the states is −11.43 eV, with no empty range between that and the next filled states."]}, "run_times": {"this_property": ["Our DFT code, r²SCAN+rVV10 single point with density of states, 2 runs (22 atoms, 4×4×4 k-mesh, 7×7×7 k-mesh for the density of states): 35 to 47 s each on 16 vCPUs (Intel Xeon).", "Of these, the runs added for the analysis of the shells (methods run: r²SCAN+rVV10) used 13 vCPU-minutes.", "Of these, the runs added for the analysis of the band edges (methods run: r²SCAN+rVV10) used 9.3 vCPU-minutes.", "A calculation may also rest on runs that weren't added for it."]}}